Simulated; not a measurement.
{"series": "Pairs of an interstitial H with a defect on a site of Si in β-Si3N4, at the charge 0", "what_changes": "the partner", "about": "These values are gathered from the members' own records, and the series may have further members that aren't given here. A pair of members is compared in the methods that have both. The methods disagree on it if two put it in opposite orders, each by more than any stated margin, and it's otherwise too close to tell if one is within that margin. Signs are counted likewise. A percentage is null where the mean size is within the margin. Agreement between methods doesn't show that they're right.", "quantities": [{"quantity": "the relaxation volume, in Å³", "methods_and_checks": ["Plane-wave PAW DFT, from supercells' stresses, with each method on its own lattice. Against measurements, and as a share of their mean size, HSE06 missed the volumes of 12 dopants in Si, Ge, GaAs and diamond by 20% on average, the pressure shifts of 16 levels in Si, Ge, GaAs and InP by 19%, and the traceless dipoles of 6 defects in Si and diamond by 26%, with every clear sign right. Most of those levels' shifts are largely the band's own. No other host was checked, and so no oxide or nitride."], "members": [{"member": "Al on a site of Si", "HSE06": 6.1, "DD-r²SCAN": 6.0, "r²SCAN": 6.1}, {"member": "B on a site of Si", "HSE06": -1.5, "DD-r²SCAN": -1.4, "r²SCAN": -1.4}, {"member": "Mg on a site of Si", "HSE06": 10.8, "DD-r²SCAN": 10.7, "r²SCAN": 10.8}, {"member": "P on a site of Si", "HSE06": 2.4, "DD-r²SCAN": 2.3, "r²SCAN": 2.5}, {"member": "Ti on a site of Si", "HSE06": 10.3, "DD-r²SCAN": 10.4, "r²SCAN": 10.3}], "agreement": {"margin": 0.7, "all methods": {"on_each_member's_sign": {"agree": 5, "disagree": 0}, "on_each_pair's_order": {"agree": 9, "disagree": 0, "too_close_to_tell": 1}}, "DD-r²SCAN against HSE06": {"on_each_member's_sign": {"agree": 5, "disagree": 0}, "on_each_pair's_order": {"agree": 9, "disagree": 0, "too_close_to_tell": 1}, "mean_difference": -0.02, "mean_absolute_difference_as_percent_of_the_mean_size": 1.6, "mean_absolute_difference_in_changes_between_members_as_percent_of_their_mean_size": 1.8}, "r²SCAN against HSE06": {"on_each_member's_sign": {"agree": 5, "disagree": 0}, "on_each_pair's_order": {"agree": 9, "disagree": 0, "too_close_to_tell": 1}, "mean_difference": 0.04, "mean_absolute_difference_as_percent_of_the_mean_size": 0.6, "mean_absolute_difference_in_changes_between_members_as_percent_of_their_mean_size": 0.9}}}]}